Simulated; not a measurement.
{"formula": "Ag2P2O7", "space_group": "C2/m", "property": "magnetic ground state among collinear orders", "method": {"name": "r²SCAN", "program": "dft", "known_error": "On insulators without a U in our tests, it told rightly whether a magnet has a net moment or is an antiferromagnet in 124 of 135, missed measured ordered moments by 0.4 μB on average, and gave an order to 9 of 22 that really have none. Its competing phases and elements may have used any of our builds. Put on one zero, their energies agreed within 0.13 meV per atom in nine of ten, but about one magnetic run in fifty ended in another state."}, "notes": ["The moments are spins alone, and a site's is that within a sphere whose radius is about 0.4 of its atom's shortest bond.", "A label such as O3 counts that element's sites, in the structure's order."], "caution": "Some of these results are doubtful; see the notes after them.", "values": {"magnetic_order": "antiferromagnetic", "kind_of_order_is_decided_in_this_method": true, "net_moment_μB_per_formula_unit": 0.0, "site_moments_μB": {"Ag": [0.44, -0.44], "O3": [0.06, -0.06]}, "list_of_orders": [{"order": "the ground state's order (spins opposed in all of the Ag–Ag pairs at 3.43 Å, none at 3.73 Å and none at 4.60 Å)", "energy_meV_per_magnetic_atom": -53}, {"order": "spins opposed in all of the Ag–Ag pairs at 3.43 Å, all at 3.73 Å and all at 4.60 Å", "energy_meV_per_magnetic_atom": -52}, {"order": "spins opposed in all of the Ag–Ag pairs at 3.43 Å, none at 3.73 Å and half at 4.60 Å", "energy_meV_per_magnetic_atom": -44}, {"order": "spins opposed in all of the Ag–Ag pairs at 3.43 Å, all at 3.73 Å and half at 4.60 Å", "energy_meV_per_magnetic_atom": -43}, {"order": "parallel spins", "energy_meV_per_magnetic_atom": 0}]}, "structure": {"cell": {"a": 7.205, "b": 8.866, "c": 4.581, "beta": 107.91}, "sites": [["Ag", "4g", 0, 0.3053, 0], ["P", "4i", 0.1974, 0, 0.4163], ["O", "2c", 0, 0, 0.5], ["O", "4i", 0.3638, 0, 0.7247], ["O", "8j", 0.207, 0.1434, 0.2423]], "relaxed_in": "r²SCAN", "starting_structure": "a guess, made by putting other elements into another crystal's structure, and relaxing or resizing it with learned potentials"}, "ground_state": {"method": "r²SCAN", "program": "dft", "energy_above_hull_meV_per_atom": 9}, "notes_on_the_results": {"notes": ["By their coarse meshes of k-points, the list's energies can be several meV off.", "The crystal's relaxation began in space group C2/c with 22 atoms in the primitive cell, and ended within 0.03 Å of the higher symmetry of space group C2/m.", "The crystal lies 9 meV per atom above another structure of this formula, one built by analogy with a form of Pd₂P₂O₇, in space group C2/c.", "Spins are opposed in all of the Ag–Ag pairs at 3.45 Å and in none at 3.73 Å. The spins form alternating (011) layers, 2.0 Å apart.", "This is the lowest state found from 18 collinear starts. The list's distances and energies, per Ag, are from rougher runs with fewer k-points, on the structure relaxed from parallel spins. With the two compared states relaxed and with the full k-points, this state lies 54 meV per Ag below parallel spins. The list leaves out further states, from −34 up. In the list, the state at 0 is a metal.", "Without a U, the gap in r²SCAN of a compound with moments on an open d shell can be several times too narrow."]}}